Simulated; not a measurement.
{"material": "P4/mmm MnIr(101) on P4₂/mnm FeF₂(101)", "family": "metals on semiconductors and insulators", "design": {"substrate": "FeF2", "film": "MnIr", "fit": 1}, "method": "One abrupt interface between two stoichiometric slabs in vacuum, at 0 K, with the film strained to the substrate. Indices are on the axes of each space group's standard setting. Each crystal was relaxed beforehand in r²SCAN+rVV10 in VASP. The learned potential PET-MAD ranked its faces and endings, and with D3 chose the arrangement, and but for magnetic metals and some other magnets set the film's thinning and inner displacements and each slab's far face, which DFT holds as they are. r²SCAN+rVV10 in our DFT code (PAW, 480 eV, dipole correction) relaxed up to 6 Å on each side of the interface, and the same atoms of each slab alone, for up to three pairs of endings. The values are those of the pair with the highest work of separation less the cost of its two cuts, which is the potential's less what the bare slabs gain in DFT. Band edges are those of the unstrained bulk crystals in HSE06, plus any spin–orbit shift from r²SCAN in VASP, lined up by the atoms' potentials in each slab's middle, and followed to the interface along any field there.", "check_against_measurements": {"summary": "The barriers were compared with published measurements on 249 pairs, whatever face was measured and with a pair's two barriers related by its measured gap, and were 0.45 eV off for electrons and 0.53 for holes (root mean square), with the largest misses on wide gaps. Their differences between two substrates under one metal beat predicting none, though for electrons only narrowly without the gaps of over 5 eV, but those between two metals on one substrate didn't: they were 0.44 eV off against 0.38, though 70% of those measured at 0.2 eV or more had the right sign. The works were compared with those of 62 pairs, mostly from liquid drops on ceramics or glass and then raised by 28% (the median by which the solid metals' calculated surface energies exceed their liquids' measured surface tensions), and were 0.76 J/m² too high on average, most of all on nitrides, SiC and diamond, and their differences were worse than predicting none (1.04 against 0.54 J/m²). The dipole is unchecked. Where two metals' barriers were calculated to differ by 0.65 eV or more, the measured difference was typically a third of that, so a ranking of metals is the calculation's, and may not hold in real contacts. The 25 electron barriers that were calculated at 0.6 eV or less, with 1.5 eV or more for holes, were 0.5 eV too low on average. About a fifth of the library was added after this comparison: most of its magnets, ordered alloys and semimetals, every crystal of over 24 atoms, and those with Pr, Nd or a noble gas. Eleven electron barriers with those metals, seven of them Cr's, were then 0.77 eV off, or 0.43 without Cr on BN, which was 2.2 eV too low. Three more were stopped unfinished.", "properties": {"electron barrier": {"bar": "missed, with an error in a change of substrate of 0.63 eV, against a bar of 0.40 and 1.31 for predicting no change", "least_change_taken_as_resolved": "0.65 eV"}, "hole barrier": {"bar": "missed, with an error in a change of substrate of 0.80 eV, against a bar of 0.40 and 1.71 for predicting no change", "least_change_taken_as_resolved": "0.8 eV"}}, "failed": {"a barrier's change between two metals on one substrate": "an error of 0.44 eV, against a bar of 0.40 and 0.38 for predicting no change", "work of separation": "an error in a change of 1.04 J/m², against a bar of 0.45 and 0.54 for predicting no change"}}, "known_limit": "Against measurements of liquid metals on crystals with a gap, this method's works of separation did worse than predicting no change. They are those of ideal, clean faces, and can be many times the measured ones, above all on diamond, SiC and nitrides.", "warnings": ["r²SCAN often makes a magnetic metal's moments too large, as it may MnIr's.", "HSE06 can miss a magnet's gap by over 1 eV. It makes those of iron(III)'s and chromium(III)'s oxides too wide, and those of manganese(II)'s compounds too narrow.", "Only one relative direction of the two magnets' spins was tried.", "Nothing tests how far the two crystals would react in time, or whether this interface could be grown. Other faces, endings or oxygen contents can give very different values."], "caution": "Some of these results are doubtful; see the notes after them.", "substrate": {"formula": "FeF2", "space_group": "P4_2/mnm", "lattice_lengths_A": [4.618, 4.618, 3.331], "face": "(101)", "cells_in_the_ending": 1, "outer_planes_before_relaxing": "F₂, Fe₂ at 0.8 Å, F₂ at 1.6 Å, F₂ at 2.7 Å", "on_the_relaxed_bare_face": "each element's outermost atom lies at a depth of 0.0 Å for F and 0.8 Å for Fe", "space_group_note": "The group is that without the spins. The cell was relaxed in a magnetic order of lower symmetry.", "hse06_gap_eV": 3.71, "r2scan_rvv10_gap_without_spin_orbit_coupling_eV": 1.29, "spin_orbit_coupling_included": false, "bare_ionisation_energy_eV": 5.98, "bare_electron_affinity_eV": 2.27}, "film": {"formula": "MnIr", "space_group": "P4/mmm", "lattice_lengths_A": [2.728, 2.728, 3.598], "face": "(101)", "cells_in_the_ending": 1, "outer_planes_before_relaxing": "Mn₂Ir₂, Mn₂Ir₂ at 2.2 Å", "on_the_relaxed_bare_face": "each element's outermost atom lies at a depth of 0.0 Å for Mn and 0.1 Å for Ir", "note": "The lattice lengths are the unstrained crystal's, and the bare levels the strained film's.", "bare_work_function_eV": 4.83}, "fit": "2 cells of MnIr(101) on 2 of FeF₂(101), with [010] along [10-1], in 52.6 Å² and 156 atoms; the film is strained by +4.3% and +2.3% in the plane and −3.6% along its normal", "values": {"electron_barrier_eV": 2.08, "hole_barrier_eV": 1.63, "work_of_separation_J_per_m2": 1.84, "shortest_distance_across_A": 2.09, "interface_dipole_eV": 0.47}, "standard_errors": {}, "definitions": {"electron_barrier_eV": "The substrate's conduction edge less the Fermi level.", "hole_barrier_eV": "The Fermi level less the substrate's valence edge.", "work_of_separation_J_per_m2": "The energy to part the interface into two relaxed slabs, with the film still strained.", "shortest_distance_across_A": "The shortest distance between an atom of the substrate and one of the film.", "interface_dipole_eV": "How far joining raises the film's levels against the substrate's, from where a common vacuum level puts them."}, "search": ["the learned potential PET-MAD, with D3's dispersion, relaxed 32 placings, and has a work of separation of 2.00 J/m² for this one", "FeF₂ ends, before relaxing and in one cell of its face, in F₂, Fe₂ at 0.8 Å, F₂ at 1.6 Å, F₂ at 2.7 Å", "MnIr ends, before relaxing and in one cell of its face, in Mn₂Ir₂, Mn₂Ir₂ at 2.2 Å", "MnIr's (101) is (111) on the fcc-like axes that are often used for it", "the potential has no spin, and was given Zn in place of Fe and V in place of Mn", "in the search, magnetic MnIr kept its bulk's structure throughout"], "other_endings": [], "bonding": "shortest distance across 2.09 Å (Mn–F, the film's atom first); contacts within 1.17 times their covalent radii and 0.7 Å of both atoms' shortest: Mn–F 7.6 per nm² at 2.09–2.10 Å, Ir–Fe 7.6 per nm² at 2.45–2.46 Å", "magnetism": ["bulk FeF₂ is antiferromagnetic, with 3.7 µB on Fe, which came lowest from 7 collinear starts in VASP's r²SCAN before it was relaxed; longer and non-collinear orders weren't tried, and the real crystal's may differ", "in our DFT code's spheres, which differ from VASP's, its magnetic atoms nearest the interface have 3.6 µB on Fe, against 3.3 µB on Fe at the bare face; inside the slab they have 3.4 µB on Fe", "FeF₂'s cells are counted as magnetic ones, and its slab's moments needn't cancel", "bulk MnIr is antiferromagnetic, with 3.4 µB on Mn, which came lowest from 6 collinear starts in VASP's r²SCAN before it was relaxed, by 252 meV for each magnetic atom; longer and non-collinear orders weren't tried, and the real crystal's may differ", "in our DFT code's spheres, which differ from VASP's, its magnetic atoms nearest the interface have 3.4 to 3.5 µB on Mn, against 4.0 µB on Mn at the bare face; inside the slab they have 3.5 µB on Mn", "MnIr's cells are counted as magnetic ones, and its slab's moments needn't cancel", "with spins started as in the bulk, the joined cell has −0.2 µB, and its parts 0.0"], "moments_of_the_structures_atoms_bohr_magnetons": [0.01, -0.01, 3.32, -3.32, -0.01, 0.01, -0.03, 0.03, 3.39, -3.39, -0.02, 0.02, -0.01, 0.01, 3.38, -3.38, -0.0, 0.0, -0.0, 0.0, 3.38, -3.38, -0.0, 0.0, -0.0, 0.0, 3.38, -3.38, -0.0, 0.0, -0.0, 0.0, 3.38, -3.38, -0.0, 0.0, -0.01, 0.01, 3.4, -3.4, -0.01, 0.01, -0.01, 0.01, 3.44, -3.43, 0.02, -0.02, -0.02, 0.02, 3.55, -3.55, 0.03, -0.02, 0.01, -0.01, 3.32, -3.32, -0.01, 0.01, -0.03, 0.03, 3.39, -3.39, -0.02, 0.02, -0.01, 0.01, 3.38, -3.38, -0.0, 0.0, -0.0, 0.0, 3.38, -3.38, -0.0, 0.0, -0.0, 0.0, 3.38, -3.38, -0.0, 0.0, -0.0, 0.0, 3.38, -3.38, -0.0, 0.0, -0.01, 0.01, 3.4, -3.4, -0.01, 0.01, -0.01, 0.01, 3.43, -3.43, 0.02, -0.02, -0.03, 0.03, 3.55, -3.55, -0.03, 0.03, 3.89, -0.0, -3.89, 0.01, 3.51, -0.0, -3.5, 0.0, 3.46, -0.0, -3.46, -0.0, 3.53, -0.01, -3.53, -0.01, 3.59, -0.01, -3.62, 0.0, 3.47, -0.33, -3.46, -0.33, 3.89, 0.01, -3.89, -0.0, 3.51, 0.0, -3.5, -0.0, 3.46, -0.0, -3.46, -0.0, 3.52, -0.01, -3.53, -0.01, 3.59, 0.01, -3.61, -0.01, 3.47, 0.3, -3.45, 0.29], "structure": {"cell_A": [[0.0, 5.694, 0.0], [-9.237, 0.0, 0.0], [0.0, 0.0, 50.4]], "symbols": "F F Fe Fe F F F F Fe Fe F F F F Fe Fe F F F F Fe Fe F F F F Fe Fe F F F F Fe Fe F F F F Fe Fe F F F F Fe Fe F F F F Fe Fe F F F F Fe Fe F F F F Fe Fe F F F F Fe Fe F F F F Fe Fe F F F F Fe Fe F F F F Fe Fe F F F F Fe Fe F F F F Fe Fe F F F F Fe Fe F F Mn Ir Mn Ir Mn Ir Mn Ir Mn Ir Mn Ir Mn Ir Mn Ir Mn Ir Mn Ir Mn Ir Mn Ir Mn Ir Mn Ir Mn Ir Mn Ir Mn Ir Mn Ir Mn Ir Mn Ir Mn Ir Mn Ir Mn Ir Mn Ir", "substrate_atoms": 108, "positions_from_the_learned_potential_A": [[-3.26, 2.62, 7.68], [-3.68, 5.47, 7.68], [-4.47, 3.9, 8.47], [-2.46, 1.06, 8.47], [-1.38, 5.05, 9.16], [-0.93, 2.2, 9.16], [-3.22, 0.87, 10.31], [-3.7, 3.71, 10.31], [-4.66, 2.07, 11.02], [-2.27, 4.92, 11.02], [-1.4, 3.28, 11.82], [-0.91, 0.43, 11.82], [-3.23, 4.87, 12.83], [-3.7, 2.02, 12.83], [-4.62, 0.3, 13.65], [-2.31, 3.15, 13.65], [-1.39, 1.43, 14.46], [-0.92, 4.28, 14.46], [-3.23, 2.92, 15.53], [-3.7, 0.07, 15.53], [-4.62, 4.05, 16.35], [-2.31, 1.2, 16.35], [-1.39, 5.18, 17.16], [-0.92, 2.33, 17.16], [-3.23, 0.97, 18.23], [-3.7, 3.82, 18.23], [-4.62, 2.1, 19.05], [-2.31, 4.95, 19.05], [-1.39, 3.23, 19.86], [-0.92, 0.38, 19.86], [-3.23, 4.72, 20.94], [-3.7, 1.87, 20.94], [-4.62, 0.15, 21.75], [-2.31, 3.0, 21.75], [-1.39, 1.28, 22.56], [-0.92, 4.13, 22.56], [-3.23, 2.77, 23.64], [-3.7, 5.61, 23.64], [-4.62, 3.9, 24.45], [-2.31, 1.05, 24.45], [-1.39, 5.02, 25.26], [-0.92, 2.18, 25.26], [-3.2, 0.91, 26.31], [-3.73, 3.75, 26.31], [-4.67, 2.08, 27.05], [-2.27, 4.95, 27.05], [-1.43, 3.3, 27.91], [-0.89, 0.45, 27.96], [-3.26, 4.89, 28.84], [-3.72, 2.05, 28.86], [-4.44, 0.43, 29.78], [-2.47, 3.27, 29.67], [-1.35, 1.69, 30.32], [-1.03, 4.5, 30.32], [-7.87, 2.62, 7.68], [-8.3, 5.47, 7.68], [-9.09, 3.9, 8.47], [-7.08, 1.06, 8.47], [-6.0, 5.05, 9.16], [-5.55, 2.2, 9.16], [-7.84, 0.87, 10.31], [-8.32, 3.71, 10.31], [-0.04, 2.07, 11.02], [-6.89, 4.92, 11.02], [-6.02, 3.28, 11.82], [-5.53, 0.43, 11.82], [-7.85, 4.87, 12.83], [-8.32, 2.02, 12.83], [-0.0, 0.3, 13.65], [-6.93, 3.15, 13.65], [-6.01, 1.43, 14.46], [-5.54, 4.28, 14.46], [-7.85, 2.92, 15.53], [-8.32, 0.07, 15.53], [-0.0, 4.05, 16.35], [-6.93, 1.2, 16.35], [-6.01, 5.18, 17.16], [-5.54, 2.33, 17.16], [-7.85, 0.97, 18.23], [-8.32, 3.82, 18.23], [-0.0, 2.1, 19.05], [-6.93, 4.95, 19.05], [-6.01, 3.23, 19.86], [-5.54, 0.38, 19.86], [-7.85, 4.72, 20.94], [-8.32, 1.87, 20.94], [-0.0, 0.15, 21.75], [-6.93, 3.0, 21.75], [-6.01, 1.28, 22.56], [-5.54, 4.13, 22.56], [-7.85, 2.77, 23.64], [-8.32, 5.61, 23.64], [-0.0, 3.9, 24.45], [-6.93, 1.05, 24.45], [-6.01, 5.02, 25.26], [-5.54, 2.18, 25.26], [-7.82, 0.91, 26.31], [-8.34, 3.75, 26.31], [-0.05, 2.08, 27.05], [-6.88, 4.95, 27.05], [-6.05, 3.3, 27.91], [-5.51, 0.45, 27.96], [-7.87, 4.89, 28.84], [-8.33, 2.05, 28.86], [-9.06, 0.43, 29.78], [-7.09, 3.27, 29.67], [-5.97, 1.69, 30.33], [-5.65, 4.5, 30.32], [-6.53, 1.69, 42.72], [-4.22, 0.27, 42.72], [-1.91, 1.69, 42.72], [-4.22, 3.12, 42.72], [-3.6, 1.69, 40.63], [-5.91, 3.12, 40.63], [-8.21, 1.69, 40.63], [-5.91, 0.27, 40.63], [-0.66, 1.69, 38.53], [-7.59, 0.27, 38.53], [-5.28, 1.69, 38.53], [-7.59, 3.12, 38.53], [-6.97, 1.69, 36.44], [-4.66, 0.27, 36.44], [-2.35, 1.69, 36.44], [-4.66, 3.12, 36.44], [-4.04, 1.69, 34.34], [-6.35, 3.12, 34.34], [-8.65, 1.69, 34.34], [-6.35, 0.27, 34.34], [-1.1, 1.69, 32.25], [-3.41, 3.12, 32.25], [-5.72, 1.69, 32.25], [-8.03, 3.12, 32.25], [-1.91, 4.54, 42.72], [-8.84, 3.12, 42.72], [-6.53, 4.54, 42.72], [-8.84, 0.27, 42.72], [-8.21, 4.54, 40.63], [-1.29, 0.27, 40.63], [-3.6, 4.54, 40.63], [-1.29, 3.12, 40.63], [-5.28, 4.54, 38.53], [-2.97, 3.12, 38.53], [-0.66, 4.54, 38.53], [-2.97, 0.27, 38.53], [-2.35, 4.54, 36.44], [-0.04, 3.12, 36.44], [-6.97, 4.54, 36.44], [-0.04, 0.27, 36.44], [-8.65, 4.54, 34.34], [-1.73, 0.27, 34.34], [-4.04, 4.54, 34.34], [-1.73, 3.12, 34.34], [-5.72, 4.54, 32.25], [-8.03, 0.27, 32.25], [-1.1, 4.54, 32.25], [-3.41, 0.27, 32.25]], "relaxed_positions_A": [[-3.26, 2.62, 7.68], [-3.68, 5.47, 7.68], [-4.47, 3.9, 8.47], [-2.46, 1.06, 8.47], [-1.38, 5.05, 9.16], [-0.93, 2.2, 9.16], [-3.22, 0.87, 10.31], [-3.7, 3.71, 10.31], [-4.66, 2.07, 11.02], [-2.27, 4.92, 11.02], [-1.4, 3.28, 11.82], [-0.91, 0.43, 11.82], [-3.23, 4.87, 12.83], [-3.7, 2.02, 12.83], [-4.62, 0.3, 13.65], [-2.31, 3.15, 13.65], [-1.39, 1.43, 14.46], [-0.92, 4.28, 14.46], [-3.23, 2.92, 15.53], [-3.7, 0.07, 15.53], [-4.62, 4.05, 16.35], [-2.31, 1.2, 16.35], [-1.39, 5.18, 17.16], [-0.92, 2.33, 17.16], [-3.23, 0.97, 18.23], [-3.7, 3.82, 18.23], [-4.62, 2.1, 19.05], [-2.31, 4.95, 19.05], [-1.39, 3.23, 19.86], [-0.92, 0.38, 19.86], [-3.23, 4.72, 20.94], [-3.7, 1.87, 20.94], [-4.62, 0.15, 21.75], [-2.31, 3.0, 21.75], [-1.39, 1.28, 22.56], [-0.92, 4.13, 22.56], [-3.23, 2.77, 23.64], [-3.7, 5.61, 23.64], [-4.62, 3.9, 24.45], [-2.31, 1.05, 24.45], [-1.39, 5.02, 25.26], [-0.92, 2.18, 25.26], [-3.23, 0.88, 26.32], [-3.69, 3.73, 26.33], [-4.64, 2.03, 27.17], [-2.29, 4.88, 27.16], [-1.42, 3.17, 27.89], [-0.9, 0.32, 27.89], [-3.32, 4.67, 28.98], [-3.59, 1.81, 28.96], [-4.36, 0.29, 30.07], [-2.54, 3.13, 30.05], [-1.24, 1.62, 30.21], [-1.05, 4.47, 30.21], [-7.87, 2.62, 7.68], [-8.3, 5.47, 7.68], [-9.09, 3.9, 8.47], [-7.08, 1.06, 8.47], [-6.0, 5.05, 9.16], [-5.55, 2.2, 9.16], [-7.84, 0.87, 10.31], [-8.32, 3.71, 10.31], [-0.04, 2.07, 11.02], [-6.89, 4.92, 11.02], [-6.02, 3.28, 11.82], [-5.53, 0.43, 11.82], [-7.85, 4.87, 12.83], [-8.32, 2.02, 12.83], [0.0, 0.3, 13.65], [-6.93, 3.15, 13.65], [-6.01, 1.43, 14.46], [-5.54, 4.28, 14.46], [-7.85, 2.92, 15.53], [-8.32, 0.07, 15.53], [0.0, 4.05, 16.35], [-6.93, 1.2, 16.35], [-6.01, 5.18, 17.16], [-5.54, 2.33, 17.16], [-7.85, 0.97, 18.23], [-8.32, 3.82, 18.23], [0.0, 2.1, 19.05], [-6.93, 4.95, 19.05], [-6.01, 3.23, 19.86], [-5.54, 0.38, 19.86], [-7.85, 4.72, 20.94], [-8.32, 1.87, 20.94], [0.0, 0.15, 21.75], [-6.93, 3.0, 21.75], [-6.01, 1.28, 22.56], [-5.54, 4.13, 22.56], [-7.85, 2.77, 23.64], [-8.32, 5.61, 23.64], [0.0, 3.9, 24.45], [-6.93, 1.05, 24.45], [-6.01, 5.02, 25.26], [-5.54, 2.18, 25.26], [-7.85, 0.88, 26.32], [-8.31, 3.73, 26.33], [-0.02, 2.03, 27.17], [-6.91, 4.88, 27.17], [-6.04, 3.16, 27.89], [-5.51, 0.32, 27.88], [-7.95, 4.66, 28.97], [-8.2, 1.8, 28.97], [-8.98, 0.28, 30.06], [-7.16, 3.12, 30.05], [-5.84, 1.63, 30.21], [-5.69, 4.48, 30.21], [-6.47, 1.68, 42.95], [-4.16, 0.26, 42.95], [-1.85, 1.68, 42.95], [-4.16, 3.1, 42.95], [-3.54, 1.68, 40.85], [-5.85, 3.1, 40.85], [-8.16, 1.68, 40.85], [-5.85, 0.26, 40.85], [-0.61, 1.68, 38.76], [-7.53, 0.26, 38.76], [-5.22, 1.68, 38.76], [-7.53, 3.1, 38.76], [-6.95, 1.68, 36.6], [-4.64, 0.26, 36.63], [-2.33, 1.68, 36.6], [-4.65, 3.1, 36.62], [-4.04, 1.69, 34.46], [-6.35, 3.1, 34.45], [-8.66, 1.64, 34.49], [-6.34, 0.25, 34.47], [-1.13, 1.66, 32.3], [-3.4, 3.1, 32.34], [-5.72, 1.68, 32.3], [-8.02, 3.11, 32.34], [-1.85, 4.53, 42.95], [-8.78, 3.1, 42.95], [-6.47, 4.53, 42.95], [-8.78, 0.26, 42.95], [-8.16, 4.53, 40.85], [-1.23, 0.26, 40.85], [-3.54, 4.53, 40.85], [-1.23, 3.1, 40.85], [-5.22, 4.53, 38.76], [-2.91, 3.1, 38.76], [-0.61, 4.53, 38.76], [-2.91, 0.26, 38.76], [-2.33, 4.52, 36.61], [-0.03, 3.1, 36.62], [-6.95, 4.52, 36.6], [-0.02, 0.25, 36.63], [-8.66, 4.52, 34.47], [-1.72, 0.25, 34.47], [-4.04, 4.56, 34.49], [-1.73, 3.1, 34.45], [-5.74, 4.55, 32.3], [-8.07, 0.3, 32.35], [-1.09, 4.52, 32.3], [-3.45, 0.22, 32.35]], "largest_force_eV_per_A": 0.074}, "notes_on_the_results": {"warnings": ["The slab of FeF₂ carries a field, by which its levels are put 0.22 eV higher at the interface than in its middle. The values are less sure for that.", "FeF₂'s d shells can be filled in several ways of nearly equal energy, and no lower one was sought, in the bulk or in a slab. Its gap and the work are less sure for that."]}, "run_times": ["structure search with the learned potential PET-MAD and D3 (156 atoms): 316 s on 16 vCPUs (AMD EPYC).", "r²SCAN+rVV10 potentials and edges of a bulk crystal in our DFT code (6 atoms): 6 s on 16 vCPUs (AMD EPYC).", "HSE06 band edges of a bulk crystal in our DFT code (6 atoms): 11 s on 16 vCPUs (AMD EPYC).", "r²SCAN+rVV10 relaxation of a slab in our DFT code, 4 runs (48 to 156 atoms): 201 to 4,358 s each on 16 vCPUs (AMD EPYC, Intel Xeon).", "r²SCAN+rVV10 single point of a slab in our DFT code (156 atoms): 826 s on 60 vCPUs (Intel Xeon).", "r²SCAN+rVV10 single point of a slab in our DFT code, 2 runs (48 to 108 atoms): 91 to 555 s each on 16 vCPUs (Intel Xeon)."]}